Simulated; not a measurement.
{"formula": "Tc2O3Cl4", "space_group": "C2/m", "property": "magnetic ground state among collinear orders", "method": {"name": "r²SCAN+rVV10", "program": "dft", "known_error": "On oxides and halides that come out as metals without a U in our tests, it told rightly whether a magnet has a net moment or is an antiferromagnet in 25 of 44, and gave moments to 32 of 38 that have no magnetic order. Its competing phases and elements may have used any of our builds. Put on one zero, their energies agreed within 0.13 meV per atom in nine of ten, but about one magnetic run in fifty ended in another state."}, "notes": ["The moments are spins alone, and a site's is that within a sphere whose radius is about 0.4 of its atom's shortest bond. That holds only a third to three quarters of a 4d or 5d ion's spin.", "A label such as O2 counts that element's sites, in the structure's order.", "Without a U, r²SCAN+rVV10 can turn an insulating oxide or halide with moments into a metal.", "r²SCAN+rVV10 can give a metal moments that are too large, or that the real one lacks, and can choose the wrong order."], "caution": "Some of these results are doubtful; see the notes after them.", "structure": {"cell": {"a": 15.019, "b": 3.696, "c": 6.659, "beta": 99.85}, "sites": [["Tc", "4i", 0.0519, 0, 0.2683], ["O", "2a", 0, 0, 0], ["O", "4i", 0.4503, 0, 0.7195], ["Cl", "4i", 0.1008, 0, 0.6386], ["Cl", "4i", 0.1979, 0, 0.2213]], "relaxed_in": "r²SCAN+rVV10", "starting_structure": "a guess, made by putting other elements into another crystal's structure, and relaxing or resizing it with learned potentials"}, "values": {"magnetic_order": "antiferromagnetic", "kind_of_order_is_decided_in_this_method": true, "net_moment_μB_per_formula_unit": 0.0, "site_moments_μB": {"Tc": [0.69, -0.69], "O2": [0.03, -0.03], "Cl2": [0.13, -0.13]}, "list_of_orders": [{"order": "the ground state's order (spins opposed in all of the Tc–Tc pairs at 3.61 Å, 1/3 at 3.70 Å and all at 6.53 Å)", "energy_meV_per_magnetic_atom": -75}, {"order": "spins opposed in all of the Tc–Tc pairs at 3.61 Å, 1/3 at 3.70 Å and none at 6.53 Å", "energy_meV_per_magnetic_atom": -75}, {"order": "spins opposed in all of the Tc–Tc pairs at 3.61 Å, none at 3.70 Å and all at 6.53 Å", "energy_meV_per_magnetic_atom": -70}, {"order": "spins opposed in all of the Tc–Tc pairs at 3.61 Å, none at 3.70 Å and none at 6.53 Å", "energy_meV_per_magnetic_atom": -70}, {"order": "spins opposed in all of the Tc–Tc pairs at 3.61 Å, all at 3.70 Å and half at 6.53 Å (0.3 μB on Tc)", "energy_meV_per_magnetic_atom": -4.3}, {"order": "parallel spins (0.2 μB on Tc)", "energy_meV_per_magnetic_atom": 0}]}, "ground_state": {"method": "r²SCAN+rVV10", "program": "dft", "energy_above_hull_meV_per_atom": 0}, "notes_on_the_results": {"notes": ["By their coarse meshes of k-points, the list's energies can be several meV off.", "Spins are opposed in all of the Tc–Tc pairs at 3.65 Å and in 1/3 at 3.69 Å. The spins form alternating (001) layers, 3.0 to 3.5 Å apart. The pairs that O bridges at over 140° are Tc–O–Tc at 3.65 Å (180°), all opposed; and Tc–O–Tc at 3.70 Å (174°), all parallel.", "This is the lowest state found from 19 collinear starts. The list's distances and energies, per Tc, are from rougher runs with fewer k-points, on the structure relaxed from parallel spins. With the two compared states relaxed and with the full k-points, this state lies 68 meV per Tc below parallel spins. The list leaves out further states, from −3.9 up."]}}